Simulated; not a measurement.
{"formula": "HfZr5Rh6", "space_group": "C2/m", "property": "plasma frequency and Fermi velocity", "method": {"name": "r²SCAN", "program": "The DFT code and BoltzTraP2 26.3.1", "known_error": "In our tests on 28 metals, its plasma frequencies missed the measured ones by 13% in the median and were mostly too high, most of all in the magnets Fe and FeSn, at 1.7 and 2.6 times the measured."}, "notes": ["BoltzTraP2 interpolated the bands from 5878 irreducible k-points. The sums over the Fermi surface are at 300 K, without spin–orbit coupling. The plasma frequency is Drude's, unscreened. All electrons are taken to have one mean free path λ, which isn't calculated. Correlations that make electrons heavier are left out."], "structure": {"cell": {"a": 15.442, "b": 4.353, "c": 6.562, "beta": 102.26}, "sites": [["Hf", "2a", 0, 0, 0], ["Zr", "2c", 0, 0, 0.5], ["Zr", "4i", 0.3239, 0, 0.4118], ["Zr", "4i", 0.325, 0, 0.9127], ["Rh", "4i", 0.1435, 0, 0.3212], ["Rh", "4i", 0.1436, 0, 0.8224], ["Rh", "4i", 0.5001, 0, 0.2469]], "relaxed_in": "r²SCAN", "starting_structure": "a guess, made by putting other elements into another crystal's structure, and relaxing or resizing it with learned potentials"}, "values": {"plasma_frequency_eV": 3.63, "rms_fermi_velocity_1e5_m_per_s": 4.78, "resistivity_times_mean_free_path_1e-16_ohm_m2": 18.8, "lowest_plasma_frequency_eV": 2.47, "highest_plasma_frequency_eV": 4.34, "resistivity_times_mean_free_path_along_best_axis_1e-16_ohm_m2": 13.0, "resistivity_times_mean_free_path_along_worst_axis_1e-16_ohm_m2": 39.1}, "ground_state": {"method": "r²SCAN", "program": "dft", "energy_above_hull_meV_per_atom": 0, "magnetic_order": "none"}, "notes_on_the_results": {"notes": ["The plasma frequency is 4.34 eV at 2° from c, 3.82 along b and 2.47 at 2° from the normal to the bc plane, with a root mean square of 3.63. On their own k-mesh, these sums have 0.40 states per eV and atom at the Fermi level.", "The resistivity times λ is 13.0 × 10⁻¹⁶ Ω m² along c, 17.5 along b and 39.1 normal to the bc plane, with a harmonic mean of 18.8."]}, "run_times": {"this_property": ["r²SCAN single point with band energies, 17 runs (12 atoms, 225 k-points): from 15 s (bands at 104 k-points) to 40 s (bands at 840 k-points) on 16 vCPUs (AMD EPYC), summing to 9.1 min.", "BoltzTraP2, band interpolation and Boltzmann transport, 4 runs (12 atoms, 8 bands): from 3 s (104 irreducible k-points) to 23 s (2,093 irreducible k-points) on 4 vCPUs (AMD EPYC), summing to 36 s.", "BoltzTraP2, band interpolation and Boltzmann transport (12 atoms, 8 bands, 5,878 irreducible k-points): 2.0 min on 32 vCPUs (AMD EPYC).", "Together these used 3.6 vCPU-hours."]}}